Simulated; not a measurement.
{"series": "Pairs of B on a site of Si with a defect on a site of Si in orthorhombic Si2N2O, at the charge 0", "what_changes": "the partner", "about": "These values are gathered from the members' own records, and the series may have further members that aren't given here. A pair of members is compared in the methods that have both. The methods disagree on it if two put it in opposite orders, each by more than any stated margin, and it's otherwise too close to tell if one is within that margin. Signs are counted likewise. A percentage is null where the mean size is within the margin. Agreement between methods doesn't show that they're right.", "quantities": [{"quantity": "the relaxation volume, in Å³", "methods_and_checks": ["Plane-wave PAW DFT, from supercells' stresses, with each method on its own lattice. Against measurements, and as a share of their mean size, HSE06 missed the volumes of 12 dopants in Si, Ge, GaAs and diamond by 20% on average, the pressure shifts of 16 levels in Si, Ge, GaAs and InP by 19%, and the traceless dipoles of 6 defects in Si and diamond by 26%, with every clear sign right. Most of those levels' shifts are largely the band's own. No other host was checked, and so no oxide or nitride."], "members": [{"member": "Al on a site of Si", "HSE06": -2.0, "DD-r²SCAN": -1.7, "r²SCAN": -2.0}, {"member": "P on a site of Si", "HSE06": -7.6, "DD-r²SCAN": -7.6, "r²SCAN": -7.5}], "agreement": {"margin": 0.7, "all methods": {"on_each_member's_sign": {"agree": 2, "disagree": 0}, "on_each_pair's_order": {"agree": 1, "disagree": 0}}, "DD-r²SCAN against HSE06": {"on_each_member's_sign": {"agree": 2, "disagree": 0}, "on_each_pair's_order": {"agree": 1, "disagree": 0}, "mean_difference": 0.15, "mean_absolute_difference_as_percent_of_the_mean_size": 3.1, "mean_absolute_difference_in_changes_between_members_as_percent_of_their_mean_size": 5.4}, "r²SCAN against HSE06": {"on_each_member's_sign": {"agree": 2, "disagree": 0}, "on_each_pair's_order": {"agree": 1, "disagree": 0}, "mean_difference": 0.05, "mean_absolute_difference_as_percent_of_the_mean_size": 1.0, "mean_absolute_difference_in_changes_between_members_as_percent_of_their_mean_size": 1.8}}}]}